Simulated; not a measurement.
{"formula": "VHTe2", "space_group": "R3m", "property": "effective masses", "method": {"name": "r²SCAN+rVV10 without spin–orbit coupling or phonons, as the bare bands' conductivity masses, averaged over each edge's carriers at 300 K", "program": "The DFT code and BoltzTraP2 26.3.1", "known_error": "In our tests against HSE06 with spin–orbit coupling, r²SCAN's mean masses were 8% off for the electrons of 12 semiconductors and 13% off for the holes of nine, which were mostly too light."}, "notes": ["A carrier's mass is the harmonic mean over directions.", "The distance to the next band is the least at one k-point, among the states within 0.1 eV of the edge.", "Spin–orbit coupling on its heavy atoms can change the masses markedly.", "Coordinates of k are in the reciprocal axes of the conventional cell.", "The remaining notes are on the crystal's structure and ground state.", "Without spin–orbit coupling, a narrow gap in r²SCAN+rVV10 of a compound of Sb, Te, Hg or Tl can be too wide as well as too narrow."], "caution": "Some of these results are doubtful; see the notes after them.", "values": {"electron_mass_mₑ": 0.77, "electron_masses_by_direction_mₑ": {"in the ab plane": 0.68, "along c": 1.0}, "electron_density_of_states_mass_mₑ": 2.6, "effective_density_of_conduction_states_at_300_K_per_cm3": 1e+20, "conduction_bottom_at": "near k = (0.2, 0.2, 0)", "distance_to_the_next_conduction_band_eV": 0.55, "hole_mass_mₑ": 0.76, "hole_masses_by_direction_mₑ": {"in the ab plane": 0.59, "along c": 1.8}, "hole_density_of_states_mass_mₑ": 2.7, "effective_density_of_valence_states_at_300_K_per_cm3": 1.1e+20, "valence_top_at": "zone-boundary point k = (0.5, 0, 0.5)", "distance_to_the_next_valence_band_eV": 0.08}, "structure": {"cell": {"a": 3.447, "c": 21.906}, "sites": [["V", "3a", 0, 0, 0], ["H", "3a", 0, 0, 0.3331], ["Te", "3a", 0, 0, 0.5821], ["Te", "3a", 0, 0, 0.751]], "relaxed_in": "r²SCAN+rVV10", "starting_structure": "a guess, made by putting other elements into a known structure and scaling its cell"}, "ground_state": {"method": "r²SCAN+rVV10", "program": "dft", "energy_above_hull_meV_per_atom": 105, "magnetic_order": "none"}, "notes_on_the_results": {"notes": ["HSE06 puts the valence top near k = (0.03, 0.03, 1.5), so the holes' masses may differ from these."]}, "run_times": {"this_property": ["r²SCAN+rVV10 single point with band energies, 7 runs (4 atoms, 196 k-points): from 5 s (bands at 45 k-points) to 26 s (bands at 320 k-points) on 4 vCPUs, summing to 1.9 min.", "BoltzTraP2, band interpolation and Boltzmann transport (4 atoms, 5 bands, 618 irreducible k-points): 39 s on 4 vCPUs (AMD EPYC).", "Together these used 10 vCPU-minutes."]}}